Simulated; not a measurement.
{"series": "Thermal ALD from Ir(acac)3 and CH3OH", "what_changes": "the film or its face", "about": "These values are gathered from the members' own records, and the series may have further members that aren't given here. A pair of members is compared in the methods that have both. The methods disagree on it if two put it in opposite orders, each by more than any stated margin, and it's otherwise too close to tell if one is within that margin. Signs are counted likewise. A percentage is null where the mean size is within the margin. Agreement between methods doesn't show that they're right.", "quantities": [{"quantity": "the lowest temperature at which one dose of the precursor by itself leaves a C atom a nm² in broken ligands, in K", "methods_and_checks": ["Our own mean-field simulations of thermal ALD on one face of the film, every 25 °C from 50 to 650 °C, with rate constants from plane-wave DFT: rev-vdW-DF2's structures and vibrations, and each functional's single points. Doses are 10 Pa of the precursor for 2 s and 100 Pa of each co-reactant for 10 s. optB88-vdW is close kin to rev-vdW-DF2, and RPBE has no dispersion, which can give a molecule a false barrier to landing. The model has only the film's own surface and buries free carbon only where a quantity says so, so it can miss the decomposition that ends a real window. It assumes that by-products never return, so that an uphill cycle can run, that a dose of Si or B limits itself, and that just one layer of a compound film can react in a cycle, and mixes freely. It also assumes that H and a co-reactant's own species don't crowd the precursor's, though in DFT's layers they do. Many windows rest on that, so a note gives rev-vdW-DF2's value with shared crowding where it differs. Each cycle has its own list of steps, whose choice can change a carbon-bearing precursor's growth hundreds of times, and decide whether there is any. A full layer can jam, since a step's products need their whole size in it, which can give a false lack of growth. Growth can be very sensitive to those sizes: making one residue 7% smaller cut one cycle's a hundredfold, and giving fragments that differ only in H their own sizes, in place of one, moved some onsets by over 200 K, in several functionals alike. Growth counts as the film's where it's near its composition, the precursor doesn't go on depositing with its residues, and no one foreign solid stays favoured, with over one atom a nm² of its foreign elements on the face, through all the doses (in unlimited growth, the precursor's) of the last cycle, or of most of the last ones where they swing. One usually is after some dose, so a real film may be impure. Growth doesn't count as self-limited where a longer dose of the precursor, or of a co-reactant with Al or Zn, was found to raise the deposit steeply, to several layers. All four functionals put every checked deposition from a halide, a carbonyl or RuO4 too far uphill, by about half of its enthalpy's mean size, so a lack of growth, or etching, may be false even where they agree. This model missed our pass mark against published processes (70% of each outcome right, and temperatures within 50 K, better than guessing their median and 75% in order). So did an earlier version, whose cases guided its changes. It ran at its own doses, on flat faces, and is fitted to no case, but wasn't built blind to any. Growth counted, self-limited or not, at any temperature that the paper tried, unless one foreign solid stayed favoured. The figures are rev-vdW-DF2's. Its new cases are too few for a pass. Of 6 processes that grew the metal, it grew it in 3, but all of those are just old cases with one more dose. In 6 that grew an oxide or a nitride, it grew no metal, but nothing else either. For 7 precursors, its temperatures of decomposition were a mean 219 K from the published ones (42% of the absolute temperature; +162 K with its sign), or 120 K (23%; +40 K) if their carbon can become graphite, against 85 K for guessing their median. Many of the published ones are only upper bounds, and one is disputed. On the old cases, which are no test of the changes, it grew the metal in 19 of the 24 that did (RPBE in 4, and rev-vdW-DF2 in 2 if every adsorbate crowds every other), and wrongly in 3 of the 11 that didn't. It was off by 78 K (16%; +58 K) in 18 lowest reported temperatures of growth, against 47 K for guessing, and by 267 K (50%; +255 K) in 8 of decomposition, or 126 K (24%; +37 K) with graphite, against 86 K. Temperatures outside 50 to 650 °C count as those ends, and without graphite 9 of the 15 precursors didn't decompose below 650 °C. Most of the processes that grew the metal burn the ligands of Ru, Rh or Ir, and none confirms the model's growth from a chloride, or of a silicide or an aluminide. The model also missed our pass mark on published processes for Co, Cu, Ni, Pt, W and four nitrides, with no silicide or aluminide among them. They were listed beforehand, but the model was then changed after runs on closely related cycles, and a few weren't calculated. In rev-vdW-DF2 it grew the metal in 13 of 15 that did (7 if every adsorbate crowds every other, and 4 in RPBE), though two of those were only a Cu precursor's own decomposition. The count stayed at 13 until more of nitrogen's steps were added, which made it 14, but that came after these results had been seen, so the gain is no test. It grew the metal in just 2 of 12 more that had been set aside as poorer tests. It grew a conducting nitride in 2 of 10 that did, and only from 450 °C. Of 28 that gave an oxide, another nitride or nothing, it wrongly grew the conductor in 11 (4 with that crowding), and nothing in 14. With O₂ or O₃ as the only co-reactant, all 12 processes of Co, Cu, Ni and W really gave oxides, but it gave the metal in 7. It was off by a mean 122 K (23% of the absolute temperature; +89 K with its sign) in 11 lowest reported temperatures of growth, most of all on the nitrides, against 79 K for guessing their median. In 11 temperatures of decomposition, many only bounds and none on Cu or Ni, it was off by 264 K (51%; +264 K), or 135 K (26%; +84 K) with graphite, against 66 K. Those figures count as 650 °C the 2 that didn't grow below that, and the 7 that didn't decompose (1 with graphite)."], "members": [{"member": "Ir(100)", "note": "None up to 923 K in RPBE. Perhaps lower in rev-vdW-DF2, r²SCAN+rVV10 and optB88-vdW. The precursor's carbon has no sink in the model's main runs, so any that stays shuts the face, and limits the growth by assumption. A lack of deposition by the precursor alone, or a window's upper end, is therefore no sign that it's stable. In the other limit, if its carbon can also become graphite with no barrier, which may be too easy, the precursor alone first goes on depositing at 250 °C in rev-vdW-DF2. Only bare C atoms and chains become graphite, so any other fragments can jam the face, and delay that by over 100 K. Near or below the simulated amounts of C*, DFT's layers rebuild the face or react, so their saturation is unsure, and a real face may go on reacting.", "rev-vdW-DF2": 323.0, "r²SCAN+rVV10": 323.0, "optB88-vdW": 323.0}, {"member": "Ir(111)", "note": "None up to 923 K in RPBE. Perhaps lower in rev-vdW-DF2, r²SCAN+rVV10 and optB88-vdW. The precursor's carbon has no sink in the model's main runs, so any that stays shuts the face, and limits the growth by assumption. A lack of deposition by the precursor alone, or a window's upper end, is therefore no sign that it's stable. In the other limit, if its carbon can also become graphite with no barrier, which may be too easy, the precursor alone first goes on depositing at 225 °C in rev-vdW-DF2. Only bare C atoms and chains become graphite, so any other fragments can jam the face, and delay that by over 100 K.", "rev-vdW-DF2": 323.0, "r²SCAN+rVV10": 323.0, "optB88-vdW": 323.0}, {"member": "Ir(211)", "note": "None up to 923 K in RPBE. Perhaps lower in rev-vdW-DF2, r²SCAN+rVV10 and optB88-vdW. In the model all sites are alike, and each fragment and top has the best place that was found, so on this face every site can act as the step's edge, and the terraces have no paths of their own. The precursor's carbon has no sink in the model's main runs, so any that stays shuts the face, and limits the growth by assumption. A lack of deposition by the precursor alone, or a window's upper end, is therefore no sign that it's stable. In the other limit, if its carbon can also become graphite with no barrier, which may be too easy, the precursor alone first goes on depositing at 250 °C in rev-vdW-DF2. Only bare C atoms and chains become graphite, so any other fragments can jam the face, and delay that by over 100 K.", "rev-vdW-DF2": 323.0, "r²SCAN+rVV10": 323.0, "optB88-vdW": 323.0}], "agreement": {"margin": 25.0, "all methods": {"on_each_member's_sign": {"agree": 3, "disagree": 0}, "on_each_pair's_order": {"agree": 0, "disagree": 0, "too_close_to_tell": 3}}, "r²SCAN+rVV10 against rev-vdW-DF2": {"on_each_member's_sign": {"agree": 3, "disagree": 0}, "on_each_pair's_order": {"agree": 0, "disagree": 0, "too_close_to_tell": 3}, "mean_difference": 0.0, "mean_absolute_difference_as_percent_of_the_mean_size": 0.0, "mean_absolute_difference_in_changes_between_members_as_percent_of_their_mean_size": null}, "optB88-vdW against rev-vdW-DF2": {"on_each_member's_sign": {"agree": 3, "disagree": 0}, "on_each_pair's_order": {"agree": 0, "disagree": 0, "too_close_to_tell": 3}, "mean_difference": 0.0, "mean_absolute_difference_as_percent_of_the_mean_size": 0.0, "mean_absolute_difference_in_changes_between_members_as_percent_of_their_mean_size": null}}}, {"quantity": "the lowest temperature at which the precursor by itself goes on depositing if its carbon can also become graphite with no barrier, in K", "methods_and_checks": ["Our own mean-field simulations of thermal ALD on one face of the film, every 25 °C from 50 to 650 °C, with rate constants from plane-wave DFT: rev-vdW-DF2's structures and vibrations, and each functional's single points. Doses are 10 Pa of the precursor for 2 s and 100 Pa of each co-reactant for 10 s. optB88-vdW is close kin to rev-vdW-DF2, and RPBE has no dispersion, which can give a molecule a false barrier to landing. The model has only the film's own surface and buries free carbon only where a quantity says so, so it can miss the decomposition that ends a real window. It assumes that by-products never return, so that an uphill cycle can run, that a dose of Si or B limits itself, and that just one layer of a compound film can react in a cycle, and mixes freely. It also assumes that H and a co-reactant's own species don't crowd the precursor's, though in DFT's layers they do. Many windows rest on that, so a note gives rev-vdW-DF2's value with shared crowding where it differs. Each cycle has its own list of steps, whose choice can change a carbon-bearing precursor's growth hundreds of times, and decide whether there is any. A full layer can jam, since a step's products need their whole size in it, which can give a false lack of growth. Growth can be very sensitive to those sizes: making one residue 7% smaller cut one cycle's a hundredfold, and giving fragments that differ only in H their own sizes, in place of one, moved some onsets by over 200 K, in several functionals alike. Growth counts as the film's where it's near its composition, the precursor doesn't go on depositing with its residues, and no one foreign solid stays favoured, with over one atom a nm² of its foreign elements on the face, through all the doses (in unlimited growth, the precursor's) of the last cycle, or of most of the last ones where they swing. One usually is after some dose, so a real film may be impure. Growth doesn't count as self-limited where a longer dose of the precursor, or of a co-reactant with Al or Zn, was found to raise the deposit steeply, to several layers. All four functionals put every checked deposition from a halide, a carbonyl or RuO4 too far uphill, by about half of its enthalpy's mean size, so a lack of growth, or etching, may be false even where they agree. This model missed our pass mark against published processes (70% of each outcome right, and temperatures within 50 K, better than guessing their median and 75% in order). So did an earlier version, whose cases guided its changes. It ran at its own doses, on flat faces, and is fitted to no case, but wasn't built blind to any. Growth counted, self-limited or not, at any temperature that the paper tried, unless one foreign solid stayed favoured. The figures are rev-vdW-DF2's. Its new cases are too few for a pass. Of 6 processes that grew the metal, it grew it in 3, but all of those are just old cases with one more dose. In 6 that grew an oxide or a nitride, it grew no metal, but nothing else either. For 7 precursors, its temperatures of decomposition were a mean 219 K from the published ones (42% of the absolute temperature; +162 K with its sign), or 120 K (23%; +40 K) if their carbon can become graphite, against 85 K for guessing their median. Many of the published ones are only upper bounds, and one is disputed. On the old cases, which are no test of the changes, it grew the metal in 19 of the 24 that did (RPBE in 4, and rev-vdW-DF2 in 2 if every adsorbate crowds every other), and wrongly in 3 of the 11 that didn't. It was off by 78 K (16%; +58 K) in 18 lowest reported temperatures of growth, against 47 K for guessing, and by 267 K (50%; +255 K) in 8 of decomposition, or 126 K (24%; +37 K) with graphite, against 86 K. Temperatures outside 50 to 650 °C count as those ends, and without graphite 9 of the 15 precursors didn't decompose below 650 °C. Most of the processes that grew the metal burn the ligands of Ru, Rh or Ir, and none confirms the model's growth from a chloride, or of a silicide or an aluminide. The model also missed our pass mark on published processes for Co, Cu, Ni, Pt, W and four nitrides, with no silicide or aluminide among them. They were listed beforehand, but the model was then changed after runs on closely related cycles, and a few weren't calculated. In rev-vdW-DF2 it grew the metal in 13 of 15 that did (7 if every adsorbate crowds every other, and 4 in RPBE), though two of those were only a Cu precursor's own decomposition. The count stayed at 13 until more of nitrogen's steps were added, which made it 14, but that came after these results had been seen, so the gain is no test. It grew the metal in just 2 of 12 more that had been set aside as poorer tests. It grew a conducting nitride in 2 of 10 that did, and only from 450 °C. Of 28 that gave an oxide, another nitride or nothing, it wrongly grew the conductor in 11 (4 with that crowding), and nothing in 14. With O₂ or O₃ as the only co-reactant, all 12 processes of Co, Cu, Ni and W really gave oxides, but it gave the metal in 7. It was off by a mean 122 K (23% of the absolute temperature; +89 K with its sign) in 11 lowest reported temperatures of growth, most of all on the nitrides, against 79 K for guessing their median. In 11 temperatures of decomposition, many only bounds and none on Cu or Ni, it was off by 264 K (51%; +264 K), or 135 K (26%; +84 K) with graphite, against 66 K. Those figures count as 650 °C the 2 that didn't grow below that, and the 7 that didn't decompose (1 with graphite)."], "members": [{"member": "Ir(100)", "note": "No temperature can be given in RPBE. With shared crowding, 498 K. The precursor's carbon has no sink in the model's main runs, so any that stays shuts the face, and limits the growth by assumption. A lack of deposition by the precursor alone, or a window's upper end, is therefore no sign that it's stable. In the other limit, if its carbon can also become graphite with no barrier, which may be too easy, the precursor alone first goes on depositing at 250 °C in rev-vdW-DF2. Only bare C atoms and chains become graphite, so any other fragments can jam the face, and delay that by over 100 K. Near or below the simulated amounts of C*, DFT's layers rebuild the face or react, so their saturation is unsure, and a real face may go on reacting.", "rev-vdW-DF2": 523.0, "r²SCAN+rVV10": 548.0, "optB88-vdW": 523.0}, {"member": "Ir(111)", "note": "No temperature can be given in RPBE. The precursor's carbon has no sink in the model's main runs, so any that stays shuts the face, and limits the growth by assumption. A lack of deposition by the precursor alone, or a window's upper end, is therefore no sign that it's stable. In the other limit, if its carbon can also become graphite with no barrier, which may be too easy, the precursor alone first goes on depositing at 225 °C in rev-vdW-DF2. Only bare C atoms and chains become graphite, so any other fragments can jam the face, and delay that by over 100 K.", "rev-vdW-DF2": 498.0, "r²SCAN+rVV10": 548.0, "optB88-vdW": 498.0}, {"member": "Ir(211)", "note": "No temperature can be given in RPBE. In the model all sites are alike, and each fragment and top has the best place that was found, so on this face every site can act as the step's edge, and the terraces have no paths of their own. The precursor's carbon has no sink in the model's main runs, so any that stays shuts the face, and limits the growth by assumption. A lack of deposition by the precursor alone, or a window's upper end, is therefore no sign that it's stable. In the other limit, if its carbon can also become graphite with no barrier, which may be too easy, the precursor alone first goes on depositing at 250 °C in rev-vdW-DF2. Only bare C atoms and chains become graphite, so any other fragments can jam the face, and delay that by over 100 K.", "rev-vdW-DF2": 523.0, "r²SCAN+rVV10": 548.0, "optB88-vdW": 498.0}], "agreement": {"margin": 25.0, "all methods": {"on_each_member's_sign": {"agree": 3, "disagree": 0}, "on_each_pair's_order": {"agree": 0, "disagree": 0, "too_close_to_tell": 3}}, "r²SCAN+rVV10 against rev-vdW-DF2": {"on_each_member's_sign": {"agree": 3, "disagree": 0}, "on_each_pair's_order": {"agree": 0, "disagree": 0, "too_close_to_tell": 3}, "mean_difference": 33.3, "mean_absolute_difference_as_percent_of_the_mean_size": 6.5, "mean_absolute_difference_in_changes_between_members_as_percent_of_their_mean_size": null}, "optB88-vdW against rev-vdW-DF2": {"on_each_member's_sign": {"agree": 3, "disagree": 0}, "on_each_pair's_order": {"agree": 0, "disagree": 0, "too_close_to_tell": 3}, "mean_difference": -8.33, "mean_absolute_difference_as_percent_of_the_mean_size": 1.6, "mean_absolute_difference_in_changes_between_members_as_percent_of_their_mean_size": null}}}, {"quantity": "the width of the film's window of self-limited growth up to 400 °C, in K (25 for each temperature in it)", "methods_and_checks": ["Our own mean-field simulations of thermal ALD on one face of the film, every 25 °C from 50 to 650 °C, with rate constants from plane-wave DFT: rev-vdW-DF2's structures and vibrations, and each functional's single points. Doses are 10 Pa of the precursor for 2 s and 100 Pa of each co-reactant for 10 s. optB88-vdW is close kin to rev-vdW-DF2, and RPBE has no dispersion, which can give a molecule a false barrier to landing. The model has only the film's own surface and buries free carbon only where a quantity says so, so it can miss the decomposition that ends a real window. It assumes that by-products never return, so that an uphill cycle can run, that a dose of Si or B limits itself, and that just one layer of a compound film can react in a cycle, and mixes freely. It also assumes that H and a co-reactant's own species don't crowd the precursor's, though in DFT's layers they do. Many windows rest on that, so a note gives rev-vdW-DF2's value with shared crowding where it differs. Each cycle has its own list of steps, whose choice can change a carbon-bearing precursor's growth hundreds of times, and decide whether there is any. A full layer can jam, since a step's products need their whole size in it, which can give a false lack of growth. Growth can be very sensitive to those sizes: making one residue 7% smaller cut one cycle's a hundredfold, and giving fragments that differ only in H their own sizes, in place of one, moved some onsets by over 200 K, in several functionals alike. Growth counts as the film's where it's near its composition, the precursor doesn't go on depositing with its residues, and no one foreign solid stays favoured, with over one atom a nm² of its foreign elements on the face, through all the doses (in unlimited growth, the precursor's) of the last cycle, or of most of the last ones where they swing. One usually is after some dose, so a real film may be impure. Growth doesn't count as self-limited where a longer dose of the precursor, or of a co-reactant with Al or Zn, was found to raise the deposit steeply, to several layers. All four functionals put every checked deposition from a halide, a carbonyl or RuO4 too far uphill, by about half of its enthalpy's mean size, so a lack of growth, or etching, may be false even where they agree. This model missed our pass mark against published processes (70% of each outcome right, and temperatures within 50 K, better than guessing their median and 75% in order). So did an earlier version, whose cases guided its changes. It ran at its own doses, on flat faces, and is fitted to no case, but wasn't built blind to any. Growth counted, self-limited or not, at any temperature that the paper tried, unless one foreign solid stayed favoured. The figures are rev-vdW-DF2's. Its new cases are too few for a pass. Of 6 processes that grew the metal, it grew it in 3, but all of those are just old cases with one more dose. In 6 that grew an oxide or a nitride, it grew no metal, but nothing else either. For 7 precursors, its temperatures of decomposition were a mean 219 K from the published ones (42% of the absolute temperature; +162 K with its sign), or 120 K (23%; +40 K) if their carbon can become graphite, against 85 K for guessing their median. Many of the published ones are only upper bounds, and one is disputed. On the old cases, which are no test of the changes, it grew the metal in 19 of the 24 that did (RPBE in 4, and rev-vdW-DF2 in 2 if every adsorbate crowds every other), and wrongly in 3 of the 11 that didn't. It was off by 78 K (16%; +58 K) in 18 lowest reported temperatures of growth, against 47 K for guessing, and by 267 K (50%; +255 K) in 8 of decomposition, or 126 K (24%; +37 K) with graphite, against 86 K. Temperatures outside 50 to 650 °C count as those ends, and without graphite 9 of the 15 precursors didn't decompose below 650 °C. Most of the processes that grew the metal burn the ligands of Ru, Rh or Ir, and none confirms the model's growth from a chloride, or of a silicide or an aluminide. The model also missed our pass mark on published processes for Co, Cu, Ni, Pt, W and four nitrides, with no silicide or aluminide among them. They were listed beforehand, but the model was then changed after runs on closely related cycles, and a few weren't calculated. In rev-vdW-DF2 it grew the metal in 13 of 15 that did (7 if every adsorbate crowds every other, and 4 in RPBE), though two of those were only a Cu precursor's own decomposition. The count stayed at 13 until more of nitrogen's steps were added, which made it 14, but that came after these results had been seen, so the gain is no test. It grew the metal in just 2 of 12 more that had been set aside as poorer tests. It grew a conducting nitride in 2 of 10 that did, and only from 450 °C. Of 28 that gave an oxide, another nitride or nothing, it wrongly grew the conductor in 11 (4 with that crowding), and nothing in 14. With O₂ or O₃ as the only co-reactant, all 12 processes of Co, Cu, Ni and W really gave oxides, but it gave the metal in 7. It was off by a mean 122 K (23% of the absolute temperature; +89 K with its sign) in 11 lowest reported temperatures of growth, most of all on the nitrides, against 79 K for guessing their median. In 11 temperatures of decomposition, many only bounds and none on Cu or Ni, it was off by 264 K (51%; +264 K), or 135 K (26%; +84 K) with graphite, against 66 K. Those figures count as 650 °C the 2 that didn't grow below that, and the 7 that didn't decompose (1 with graphite)."], "members": [{"member": "Ir(100)", "note": "The precursor's carbon has no sink in the model's main runs, so any that stays shuts the face, and limits the growth by assumption. A lack of deposition by the precursor alone, or a window's upper end, is therefore no sign that it's stable. In the other limit, if its carbon can also become graphite with no barrier, which may be too easy, the precursor alone first goes on depositing at 250 °C in rev-vdW-DF2. Only bare C atoms and chains become graphite, so any other fragments can jam the face, and delay that by over 100 K. Near or below the simulated amounts of C*, DFT's layers rebuild the face or react, so their saturation is unsure, and a real face may go on reacting.", "rev-vdW-DF2": 0.0, "r²SCAN+rVV10": 0.0, "optB88-vdW": 0.0, "RPBE": 0.0}, {"member": "Ir(111)", "note": "The precursor's carbon has no sink in the model's main runs, so any that stays shuts the face, and limits the growth by assumption. A lack of deposition by the precursor alone, or a window's upper end, is therefore no sign that it's stable. In the other limit, if its carbon can also become graphite with no barrier, which may be too easy, the precursor alone first goes on depositing at 225 °C in rev-vdW-DF2. Only bare C atoms and chains become graphite, so any other fragments can jam the face, and delay that by over 100 K.", "rev-vdW-DF2": 0.0, "r²SCAN+rVV10": 0.0, "optB88-vdW": 0.0, "RPBE": 0.0}, {"member": "Ir(211)", "note": "In the model all sites are alike, and each fragment and top has the best place that was found, so on this face every site can act as the step's edge, and the terraces have no paths of their own. The precursor's carbon has no sink in the model's main runs, so any that stays shuts the face, and limits the growth by assumption. A lack of deposition by the precursor alone, or a window's upper end, is therefore no sign that it's stable. In the other limit, if its carbon can also become graphite with no barrier, which may be too easy, the precursor alone first goes on depositing at 250 °C in rev-vdW-DF2. Only bare C atoms and chains become graphite, so any other fragments can jam the face, and delay that by over 100 K.", "rev-vdW-DF2": 0.0, "r²SCAN+rVV10": 0.0, "optB88-vdW": 0.0, "RPBE": 0.0}], "agreement": {"margin": 25.0, "all methods but RPBE": {"on_each_member's_sign": {"agree": 0, "disagree": 0, "too_close_to_tell": 3}, "on_each_pair's_order": {"agree": 0, "disagree": 0, "too_close_to_tell": 3}}, "all methods": {"on_each_member's_sign": {"agree": 0, "disagree": 0, "too_close_to_tell": 3}, "on_each_pair's_order": {"agree": 0, "disagree": 0, "too_close_to_tell": 3}}, "r²SCAN+rVV10 against rev-vdW-DF2": {"on_each_member's_sign": {"agree": 0, "disagree": 0, "too_close_to_tell": 3}, "on_each_pair's_order": {"agree": 0, "disagree": 0, "too_close_to_tell": 3}, "mean_difference": 0.0, "mean_absolute_difference_as_percent_of_the_mean_size": null, "mean_absolute_difference_in_changes_between_members_as_percent_of_their_mean_size": null}, "optB88-vdW against rev-vdW-DF2": {"on_each_member's_sign": {"agree": 0, "disagree": 0, "too_close_to_tell": 3}, "on_each_pair's_order": {"agree": 0, "disagree": 0, "too_close_to_tell": 3}, "mean_difference": 0.0, "mean_absolute_difference_as_percent_of_the_mean_size": null, "mean_absolute_difference_in_changes_between_members_as_percent_of_their_mean_size": null}, "RPBE against rev-vdW-DF2": {"on_each_member's_sign": {"agree": 0, "disagree": 0, "too_close_to_tell": 3}, "on_each_pair's_order": {"agree": 0, "disagree": 0, "too_close_to_tell": 3}, "mean_difference": 0.0, "mean_absolute_difference_as_percent_of_the_mean_size": null, "mean_absolute_difference_in_changes_between_members_as_percent_of_their_mean_size": null}}}]}